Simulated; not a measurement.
{"series": "Core-level shifts of Te in In₀.₅Ga₀.₅As, with In and Ga in alternate (001) planes (the real alloy is mostly random)", "what_changes": "its site, its partner and the charge", "about": "These values are gathered from the members' own records, and the series may have further members that aren't given here. A pair of members is compared in the methods that have both. The methods disagree on it if two put it in opposite orders, each by more than any stated margin, and it's otherwise too close to tell if one is within that margin. Signs are counted likewise. A percentage is null where the mean size is within the margin. Agreement between methods doesn't show that they're right.", "quantities": [{"quantity": "its Te 3d shift, against the line of Te_As(+1) in the same crystal, in eV", "methods_and_checks": ["Each is a ΔSCF shift in VASP, with a whole core hole, on r²SCAN's structure in a cell of 216 sites, and is positive for a higher binding energy. A small v is a vacancy. This method missed its lab check: r²SCAN's shifts of hosts' atoms were a mean 56% off those measured for the same bonds at surfaces, at interfaces and in films, mostly too large at charged defects and too small at neutral ones, and its shifts of guests were 89% off. That of Si–H in silicon had the wrong sign, and no metal's line was checked. With one k-point, atoms that should be alike beside a deep defect in silicon can differ in their places and shifts, and the most shifted of them is the one given. This host's narrow gap probably gives it the same error."], "members": [{"member": "Be_Ga–Te_As(0)", "note": "The Te has 1 Be at 2.56 Å, 1 Ga at 2.72 Å and 2 In at 2.84 Å.", "r²SCAN": -0.31, "HSE06": -0.31, "PBEsol": -0.27}, {"member": "C_As–Te_As(0)", "note": "The Te has 2 Ga at 2.74 to 2.85 Å and 2 In at 2.84 Å.", "r²SCAN": -0.33, "HSE06": -0.34, "PBEsol": -0.31}, {"member": "Te_As–Zn_Ga(0)", "note": "The Te has 1 Ga at 2.69 Å, 1 Zn at 2.74 Å and 2 In at 2.82 to 2.83 Å.", "r²SCAN": -0.39, "HSE06": -0.4, "PBEsol": -0.36}, {"member": "Te_As–v_As(+2)", "note": "The Te has 2 Ga at 2.71 to 2.75 Å and 2 In at 2.83 to 2.93 Å.", "r²SCAN": 0.01, "HSE06": 0.01, "PBEsol": 0.01}, {"member": "Te_As–v_As(0)", "note": "The Te has 2 Ga at 2.70 Å and 2 In at 2.81 to 3.43 Å.", "r²SCAN": -0.56, "HSE06": -0.58, "PBEsol": -0.52}, {"member": "Te_As–v_Ga(-2)", "note": "The Te has 1 Ga at 2.65 Å and 2 In at 2.80 Å.", "r²SCAN": -1.06, "HSE06": -1.07, "PBEsol": -0.96}, {"member": "Te_As–v_In(-2)", "note": "The Te has 2 Ga at 2.68 Å and 1 In at 2.81 Å.", "r²SCAN": -0.99, "HSE06": -1.01, "PBEsol": -0.91}], "agreement": {"margin": 0.1, "all methods": {"on_each_member's_sign": {"agree": 6, "disagree": 0, "too_close_to_tell": 1}, "on_each_pair's_order": {"agree": 17, "disagree": 0, "too_close_to_tell": 4}}, "HSE06 against r²SCAN": {"on_each_member's_sign": {"agree": 6, "disagree": 0, "too_close_to_tell": 1}, "on_each_pair's_order": {"agree": 17, "disagree": 0, "too_close_to_tell": 4}, "mean_difference": -0.01, "mean_absolute_difference_as_percent_of_the_mean_size": 1.9, "mean_absolute_difference_in_changes_between_members_as_percent_of_their_mean_size": 2.1}, "PBEsol against r²SCAN": {"on_each_member's_sign": {"agree": 6, "disagree": 0, "too_close_to_tell": 1}, "on_each_pair's_order": {"agree": 17, "disagree": 0, "too_close_to_tell": 4}, "mean_difference": 0.0443, "mean_absolute_difference_as_percent_of_the_mean_size": 8.5, "mean_absolute_difference_in_changes_between_members_as_percent_of_their_mean_size": 9.0}}}]}